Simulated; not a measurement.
{"material": "amorphous C₇₆Si₁₇O₇ at 1.671 g/cm³", "nominal_atomic_percent": {"C": 76.0, "O": 7.0, "Si": 17.0}, "how_its_cells_were_made": "Learned potentials, and not DFT, cooled six melts of 100 to 160 atoms. What became of them is those potentials' outcome in so small a cell, and needn't hold for a real film.", "no_result": "Its thermal conductivity was to be calculated by the theory of Allen and Feldman, in r²SCAN+rVV10 by the DFT code. Our mean needs 3 amorphous cells with a value, and it had 0.", "notes_on_the_results": {"remarks": ["5 of the 6 melts ended with crystallites or stacked layers, and are left out.", "At this density 1 of the 6 melts ended with a large hole, or with no network that runs through the cell in all three directions, and is left out."]}}